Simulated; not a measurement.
{"film": "amorphous In–Ga–Zn oxide (In:Ga:Zn = 1:2:1)", "defect": "an added H₂ molecule", "series": "H₂ molecules in amorphous In–Ga–Zn oxide (In:Ga:Zn = 1:2:1), from site to site", "method": "Plane-wave PAW DFT in our DFT code, at the one k-point (¼, ¼, ¼) and at the film's own fixed lattice. r²SCAN found the structures, with the middle of a smooth cutoff at 330 eV in the searches and then at 540 eV. HSE06, DD-PBE0 and HISS are single points at those structures, at 510 eV. DD-PBE0 has 1/ε∞ = 0.287 of exact exchange, by the film's calculated ε∞, and HISS is a double range-separated hybrid. An even number of electrons was relaxed without spin, and then tested for a lower magnetic state in r²SCAN, but in the hybrids only at saddles with a narrow gap. \"HSE06, relaxed\" is no single point, but has each structure converged again in HSE06. At each charge DFT relaxed starting structures about the site, and for a full shell that stayed there a learned potential proposed more. The lowest form at the site was taken, which needn't be the lowest in the cell. Where hops were searched, it then settled, step by step, into any lower minimum that it reaches with its electrons kept, either over less than 0.2 eV or, if that minimum is no hop away, by a way no higher than its lowest hop. Values are for the settled form unless they say otherwise. Only intact H₂ was searched, and a split pair may lie lower. Its turning is treated as a harmonic vibration, which is crude in a wide void. A hop moves an O or H by over 1.5 Å to another site, or changes what an H is bonded to. It keeps any trapped electrons at every minimum and saddle on its way, and in r²SCAN has a barrier back of at least 0.15 eV. Its barrier is r²SCAN's highest saddle over the start, with no zero-point energy or correction for images. Where it has several, those within 0.1 eV of that one were tested too, and some lower ones, as where its prefactor is large. Its rate adds the waiting time over any of them that lengthens the wait by a quarter or more in some method. An untested one may still be the slowest. A rate is along that one way, and counts no time in any minimum but the start. A hop's end may fall further. A single hop may be undone, so these aren't the activation energies of diffusion. Climbing-image nudged elastic bands (NEBs) ran towards the likeliest neighbouring minima. A saddle was sought at each hump, and any that converged was relaxed down both sides, until saddles, or NEBs with no hump, joined the two ends, or a few rounds had run. The lowest hops found are given, with each sort of end in turn. Rates are from harmonic transition-state theory with quantum modes and no thermal expansion, times Skodje and Truhlar's tunnelling factor for a parabolic barrier. A prefactor is one saddle's rate divided by exp(−barrier/kT), so it includes the zero-point energy, which the barrier leaves out. Every method's rate has r²SCAN's prefactor, in which any other mode within 15 cm⁻¹ of zero counts as 15. The modes are the whole cell's, at the lower cutoff. Structures and charges are r²SCAN's. In, Ga and Zn count as bonded to O within 2.65, 2.35 and 2.5 Å, and to H within 2.45, 2.2 and 2.25. A bond to O is broken or made if it passes that by 0.15 Å on both sides. Coordinates are in Å from the O, the vacant site, the H or the middle of two H.", "film's_making": "The film is modelled by 8 cubic, periodic and stoichiometric cells of 171 atoms, with no surface and no hydrogen of their own. A learned potential cooled each from a melt, at 10 K/ps from 1,900 to 700 K, at no pressure. r²SCAN relaxed the cells to zero pressure, though a cube keeps a shear stress of about 1 GPa, and aged them: it put a vacancy (neutral, and +2) or a proton at each O, or a hydride beside each metal atom, relaxed, undid that and relaxed again, and kept any form that was over 0.04 eV lower with no O–O or metal–metal bond. A wider search can still find lower ones. A sputtered or ALD film isn't made so, and its structure may differ.", "known_errors": "At 34 sites r²SCAN's search was repeated with twice the effort and another seed. Of their 50 lowest barriers, 37 stayed within 0.05 eV. The rest moved by a median of 24%, and three several-fold, mostly as the defect began in another form. At the full cutoff and with opposite finite differences, 12 hops' r²SCAN prefactors moved by 0.08 of a decade (root mean square; 20%), but the harmonic approximation itself wasn't tested. Converged again in cells eight times as large, in r²SCAN at the lower cutoff, 61 barriers moved by 0.10 eV (root mean square; 12% of their mean), and most where the defect rearranges the film widely. Nine more had saddles whose filled level lay over r²SCAN's conduction edge or within 0.3 eV of it, and at least four of those ionised. Even with their electrons kept at the defect, the nine fell by 25% on average (17% in HSE06 at those structures), and two by over 75%. At the same structures, 31 r²SCAN barriers differed in VASP by 0.05 eV (root mean square; 6%). Against the RPA at the same structures, 36 barriers of defects with H were on average 12% lower in r²SCAN, and 7 to 8% in HSE06 and DD-PBE0, while HISS's scattered by 12%. For 24 of bare vacancies, the root mean square difference was 5% in HSE06 and DD-PBE0, 10% in r²SCAN and 14% in HISS.", "lab_check": "We found no measured barrier or rate that is known to be this defect's, so these values are unchecked. Models of films' anneals and transistors' drift that were built on like calculations have missed their tests against measurements.", "cell": {"atoms": "In18 Ga36 Zn18 O99", "side_Å": 12.83, "film's_density_g/cm³": 5.66}, "site": "cell 3, site 139, an O that was chosen beside its cell's widest void", "charges": [{"charge": "0", "start": {"hydrogen_is": "H₂", "hydrogen": [{"nearest_O_Å": 2.349, "other_H_Å": 0.749, "Bader_charge_e": -0.04}, {"nearest_O_Å": 2.357, "other_H_Å": 0.749, "Bader_charge_e": 0.02}]}, "search": "33 relaxations at neighbouring places, 35 NEBs and 30 saddles", "hops": [{"hop": "from H₂ to one H on metal and a hydroxyl", "saddles_on_the_way": 1, "H_moves_Å": [2.15, 2.65], "film's_change": {"furthest_move": "O by 0.58 Å", "move_over_0.5_Å": "1 O", "bonds_broken": "1 Zn–O"}, "saddle": {"its_unstable_mode_moves_most": "H", "hydrogen": [{"nearest_O_Å": 1.203, "next_O_Å": 2.88, "between_those_O_Å": 3.84, "nearest_O's_metals": "Ga at 1.88 Å (4 O), In at 2.18 Å (6 O), In at 2.39 Å (6 O)", "other_H_Å": 1.004, "Bader_charge_e": 0.43}, {"nearest_O_Å": 2.167, "its_metals": "Zn at 1.71 Å (4 O)", "other_H_Å": 1.004, "Bader_charge_e": -0.41}], "atoms_within_3.5_Å_of_the_moving_H_xyz": "H 0.00 0.00 0.00; H 0.22 -0.85 0.49; O -0.46 0.71 -0.85; Ga 0.25 -0.23 -2.33; Zn 1.76 -1.01 1.19; In -2.41 -0.27 -0.82; O 1.40 0.37 2.49; O -2.62 0.90 1.01; O -1.82 -2.29 -1.17; O 1.60 1.03 -2.55; O -1.29 -1.14 2.76; In 0.30 2.76 -1.81; O 0.68 -1.93 -2.65; O 2.24 -2.53 0.03; O -1.45 -0.31 -3.11; Ga -0.11 0.09 3.46; O 1.30 3.24 -0.12", "imaginary_wavenumber_cm⁻¹": 658}, "end": {"hydrogen_is": "one H on metal and a hydroxyl", "hydrogen": [{"nearest_O_Å": 0.974, "next_O_Å": 2.47, "between_those_O_Å": 3.41, "nearest_O's_metals": "Ga at 1.95 Å (4 O), In at 2.23 Å (6 O), In at 2.59 Å (6 O)", "other_H_Å": 2.385, "Bader_charge_e": 0.61}, {"nearest_O_Å": 2.484, "its_metals": "Zn at 1.67 Å (3 O), Ga at 1.72 Å (4 O)", "other_H_Å": 2.385, "Bader_charge_e": -0.47}]}, "end_over_the_start_eV": {"r²SCAN": -0.65, "HSE06": -0.67, "DD-PBE0": -0.67, "HSE06, relaxed": -0.68}, "barrier's_range_across_methods": {"eV": 0.14, "percent_of_their_mean": 27}, "zero-point_change_eV": -0.06, "rates": {"100 °C": {"prefactor_THz": 45.0, "log10_of_the_rate_per_second": {"r²SCAN": 7.2, "HSE06": 6.9, "DD-PBE0": 6.5, "HISS": 5.3, "HSE06, relaxed": 6.9}, "range_in_decades": 1.9, "H's_rate_over_D's": 2.6}, "250 °C": {"prefactor_THz": 21.0, "log10_of_the_rate_per_second": {"r²SCAN": 8.7, "HSE06": 8.5, "DD-PBE0": 8.2, "HISS": 7.3, "HSE06, relaxed": 8.5}, "range_in_decades": 1.4, "H's_rate_over_D's": 2.3}, "400 °C": {"prefactor_THz": 14.0, "log10_of_the_rate_per_second": {"r²SCAN": 9.6, "HSE06": 9.4, "DD-PBE0": 9.2, "HISS": 8.5, "HSE06, relaxed": 9.4}, "range_in_decades": 1.1, "H's_rate_over_D's": 2.1}}}, {"hop": "from H₂ to one H on metal and a hydroxyl", "saddles_on_the_way": 2, "H_moves_Å": [1.3, 1.48], "film's_change": {"furthest_move": "Ga by 0.58 Å", "move_over_0.5_Å": "1 Ga and 1 In", "bonds_broken": "1 In–O", "bonds_made": "1 In–O"}, "saddle": {"its_unstable_mode_moves_most": "H", "hydrogen": [{"nearest_O_Å": 2.224, "its_metals": "Zn at 1.84 Å (3 O)", "other_H_Å": 1.031, "Bader_charge_e": -0.43}, {"nearest_O_Å": 1.208, "next_O_Å": 2.74, "between_those_O_Å": 2.85, "nearest_O's_metals": "Ga at 1.88 Å (5 O), In at 2.27 Å (6 O), In at 2.36 Å (6 O)", "other_H_Å": 1.031, "Bader_charge_e": 0.42}], "atoms_within_3.5_Å_of_the_moving_H_xyz": "H 0.00 0.00 0.00; H 0.62 0.37 0.73; O -0.91 -0.26 -0.75; Ga -2.00 -1.35 0.33; In -1.63 1.89 -0.54; O 1.42 0.08 -2.34; Zn 2.25 0.89 1.41; Ga 1.01 1.78 -1.93; O 0.28 2.78 -0.58; O 1.03 -2.45 1.30; O 2.98 -0.51 0.29; O -2.84 0.47 0.96; In 0.21 -1.17 2.84; O -1.65 -1.67 2.09; In -0.57 -0.39 -3.08; O -0.60 0.85 3.09; O -0.69 1.68 -2.80; Ga 0.51 -3.44 -0.15; O -1.32 -3.23 -0.19", "imaginary_wavenumber_cm⁻¹": 799}, "end": {"hydrogen_is": "one H on metal and a hydroxyl", "hydrogen": [{"nearest_O_Å": 2.434, "its_metals": "Ga at 1.64 Å (4 O), Zn at 1.74 Å (4 O)", "other_H_Å": 2.472, "Bader_charge_e": -0.45}, {"nearest_O_Å": 0.967, "next_O_Å": 2.32, "between_those_O_Å": 2.74, "nearest_O's_metals": "Ga at 1.87 Å (5 O), In at 2.37 Å (6 O)", "other_H_Å": 2.472, "Bader_charge_e": 0.58}]}, "end_over_the_start_eV": {"r²SCAN": 0.08, "HSE06": 0.11, "DD-PBE0": 0.14, "HISS": 0.28, "HSE06, relaxed": 0.1}, "barrier_eV": {"r²SCAN": 0.63, "HSE06": 0.66, "DD-PBE0": 0.69, "HISS": 0.81, "HSE06, relaxed": 0.66}, "barrier's_range_across_methods": {"eV": 0.18, "percent_of_their_mean": 27}, "zero-point_change_eV": -0.08, "other_saddles_that_slow_it": [{"over_r²SCAN's_highest_eV": {"r²SCAN": -0.09, "HSE06": -0.16, "DD-PBE0": -0.17, "HISS": -0.2}, "imaginary_wavenumber_cm⁻¹": 102, "zero-point_change_eV": 0.02, "prefactor_THz": {"100 °C": 4.3, "250 °C": 4.5, "400 °C": 4.4}}], "rates": {"100 °C": {"prefactor_THz": 120.0, "log10_of_the_rate_per_second": {"r²SCAN": 5.2, "HSE06": 5.1, "DD-PBE0": 4.7, "HISS": 3.1, "HSE06, relaxed": 5.1}, "range_in_decades": 2.1, "H's_rate_over_D's": 1.8}, "250 °C": {"prefactor_THz": 48.0, "log10_of_the_rate_per_second": {"r²SCAN": 7.3, "HSE06": 7.2, "DD-PBE0": 6.9, "HISS": 5.8, "HSE06, relaxed": 7.2}, "range_in_decades": 1.5, "H's_rate_over_D's": 1.7}, "400 °C": {"prefactor_THz": 28.0, "log10_of_the_rate_per_second": {"r²SCAN": 8.4, "HSE06": 8.4, "DD-PBE0": 8.1, "HISS": 7.3, "HSE06, relaxed": 8.4}, "range_in_decades": 1.1, "H's_rate_over_D's": 1.6}}, "notes": ["Its rates, and H's over D's (in r²SCAN), count the other saddle given too, while the barrier and the prefactor beside them are those of r²SCAN's highest alone. A height over it is from single points at both saddles, as the search left them, with spin tested only at a narrow gap. Relaxed HSE06 takes HSE06's."]}, {"hop": "H₂ moves to another place", "saddles_on_the_way": 1, "at_the_highest": "a rearrangement on the way", "H_moves_Å": [3.57, 3.41], "film's_change": {"furthest_move": "O by 1.34 Å", "move_over_0.5_Å": "2 O, 1 Zn and 1 In", "bonds_broken": "2 In–O", "bonds_made": "2 Zn–O"}, "saddle": {"its_unstable_mode_moves_most": "O", "hydrogen": [{"nearest_O_Å": 1.884, "its_metals": "Ga at 2.11 Å (4 O)", "other_H_Å": 0.748, "Bader_charge_e": -0.04}, {"nearest_O_Å": 1.908, "its_metals": "Ga at 2.19 Å (4 O)", "other_H_Å": 0.748, "Bader_charge_e": 0.03}], "moving_O's_metals": "Ga at 1.79 Å (4 O), In at 2.13 Å (6 O)", "atoms_within_3.5_Å_of_the_moving_O_xyz": "O 0.00 0.00 0.00; Ga 0.53 -0.38 -1.67; H -0.21 0.68 1.77; In -2.07 -0.40 -0.31; H -0.23 1.30 2.19; Zn 1.96 -0.98 1.52; O -1.19 -0.30 -2.50; O 1.75 1.00 -2.06; O -1.64 -2.45 -0.77; O -2.58 0.92 1.40; In 0.55 2.80 -1.44; O 0.92 -2.00 -2.37; O 1.69 0.18 2.95; O 2.32 -2.48 0.42; O 1.39 3.14 0.37", "imaginary_wavenumber_cm⁻¹": 84}, "end": {"hydrogen_is": "H₂", "hydrogen": [{"nearest_O_Å": 2.282, "its_metals": "In at 2.37 Å (4 O)", "other_H_Å": 0.759, "Bader_charge_e": -0.11}, {"nearest_O_Å": 1.992, "other_H_Å": 0.759, "Bader_charge_e": 0.09}]}, "end_over_the_start_eV": {"r²SCAN": 0.37, "HSE06": 0.32, "DD-PBE0": 0.33, "HISS": 0.3, "HSE06, relaxed": 0.32}, "barrier_eV": {"DD-PBE0": 1.0}, "barrier's_range_across_methods": {"eV": 0.1, "percent_of_their_mean": 10}, "zero-point_change_eV": 0.03, "rates": {"100 °C": {"prefactor_THz": 1.4, "log10_of_the_rate_per_second": {"r²SCAN": -1.0, "HSE06": -1.0, "DD-PBE0": -1.4, "HISS": -2.3, "HSE06, relaxed": -1.0}, "range_in_decades": 1.3, "H's_rate_over_D's": 0.7}, "250 °C": {"prefactor_THz": 1.7, "log10_of_the_rate_per_second": {"r²SCAN": 2.9, "HSE06": 2.8, "DD-PBE0": 2.6, "HISS": 1.9, "HSE06, relaxed": 2.8}, "range_in_decades": 0.9, "H's_rate_over_D's": 0.8}, "400 °C": {"prefactor_THz": 1.8, "log10_of_the_rate_per_second": {"r²SCAN": 5.0, "HSE06": 5.0, "DD-PBE0": 4.8, "HISS": 4.3, "HSE06, relaxed": 5.0}, "range_in_decades": 0.7, "H's_rate_over_D's": 0.9}}}]}], "note_on_the_runs": "A run of rough relaxations has up to four, with the time of all and the steps of the longest.", "run_times": ["rough r²SCAN relaxations of a search, in our DFT code, 9 runs (173 atoms): 78 to 661 s each on 8 vCPUs (AMD EPYC, Intel Xeon).", "rough r²SCAN bands, with their saddles and descents, in our DFT code, 35 runs (173 atoms): 138 to 2,815 s each on 8 vCPUs (AMD EPYC, Intel Xeon).", "r²SCAN saddle search and single point, in our DFT code, 3 runs (173 atoms): 231 to 314 s each on 8 vCPUs (AMD EPYC).", "single points in HSE06, DD-PBE0, HISS, with the search for lower states, in our DFT code, 5 runs (173 atoms): 36 to 47 s each on one H200.", "HSE06 saddle search and single point, in our DFT code, 2 runs (173 atoms): 33 to 37 s each on one H200.", "r²SCAN relaxation and single point, in our DFT code, 3 runs (173 atoms): 234 to 257 s each on 8 vCPUs (AMD EPYC).", "HSE06 relaxation and single point, in our DFT code, 3 runs (173 atoms): 20 to 28 s each on one H200.", "the whole cell's rough r²SCAN force constants, by finite differences, in our DFT code, 3 runs (173 atoms): 169 to 183 s each on one H200.", "single points in HSE06, DD-PBE0, HISS, with the search for lower states, in our DFT code (173 atoms): 60 s on one H100.", "HSE06 saddle search and single point, in our DFT code (173 atoms): 35 s on one H100.", "the whole cell's rough r²SCAN force constants, by finite differences, in our DFT code, 2 runs (173 atoms): 214 to 229 s each on one H100.", "single points in r²SCAN, HSE06, DD-PBE0, HISS, with the search for lower states, in our DFT code, 2 runs (173 atoms): 57 to 59 s each on one H100."]}